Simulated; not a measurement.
{"series": "Interstitials at the intrinsic stacking fault on (1 1 1) in diamond-cubic C", "what_changes": "the guest", "about": "These values are gathered from the members' own records, and the series may have further members that aren't given here. A pair of members is compared in the methods that have both. The methods disagree on it if two put it in opposite orders, each by more than any stated margin, and it's otherwise too close to tell if one is within that margin. Signs are counted likewise. A percentage is null where the mean size is within the margin. Agreement between methods doesn't show that they're right.", "quantities": [{"quantity": "the segregation energy on the lowest site found in the fault's own layers, in eV", "methods_and_checks": ["Each energy is against a site far from the fault, and is negative where the fault binds the guest. r²SCAN relaxed a member in VASP 6.6.1, with plane waves and PAW, and any other functional is a single point on that structure, scaled to its own volume but for HSE06, which had one k-point and adds r²SCAN's change from that to its mesh. No segregation energy has been checked against a measurement. Any checks and tests that are quoted were made in another program, our DFT code, on like cells. On 33 cases in semiconductors, the two programs' segregation energies differed on average by 0.005 eV (2%) in r²SCAN and 0.004 (2%) in HSE06, and at most by 0.04 of 1.5 eV."], "members": [{"member": "interstitial H, at a charge of +1", "note": "A relaxation ended before it had converged.", "r2SCAN": -0.194, "HSE06": -0.187, "PBEsol": -0.185}, {"member": "interstitial He, neutral", "r2SCAN": -1.46, "HSE06": -1.432, "PBEsol": -1.398}, {"member": "interstitial Li, at a charge of +1", "r2SCAN": -1.038, "HSE06": -0.989, "PBEsol": -0.976}, {"member": "interstitial Na, at a charge of +1", "r2SCAN": -3.147, "HSE06": -3.124, "PBEsol": -3.046}, {"member": "interstitial Cu, at a charge of +1", "r2SCAN": -1.18, "HSE06": -1.34, "PBEsol": -1.199}], "agreement": {"margin": 0.01, "all methods": {"on_each_member's_sign": {"agree": 5, "disagree": 0}, "on_each_pair's_order": {"agree": 10, "disagree": 0}}, "HSE06 against r2SCAN": {"on_each_member's_sign": {"agree": 5, "disagree": 0}, "on_each_pair's_order": {"agree": 10, "disagree": 0}, "mean_difference": -0.0106, "mean_absolute_difference_as_percent_of_the_mean_size": 3.8, "mean_absolute_difference_in_changes_between_members_as_percent_of_their_mean_size": 6.9}, "PBEsol against r2SCAN": {"on_each_member's_sign": {"agree": 5, "disagree": 0}, "on_each_pair's_order": {"agree": 10, "disagree": 0}, "mean_difference": 0.043, "mean_absolute_difference_as_percent_of_the_mean_size": 3.6, "mean_absolute_difference_in_changes_between_members_as_percent_of_their_mean_size": 4.6}}}]}